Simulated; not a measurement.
{"film": "amorphous In–Ga oxide (In:Ga = 1:2)", "defect": "an added O₂ molecule", "series": "O₂ molecules in amorphous In–Ga oxide (In:Ga = 1:2), from site to site", "method": "Plane-wave PAW DFT in our DFT code, at the one k-point (¼, ¼, ¼) and at the film's own fixed lattice. r²SCAN found the structures, with the middle of a smooth cutoff at 330 eV in the searches and then at 540 eV. HSE06, DD-PBE0 and HISS are single points at those structures, at 510 eV. DD-PBE0 has 1/ε∞ = 0.284 of exact exchange, by the film's calculated ε∞, and HISS is a double range-separated hybrid. An even number of electrons was relaxed without spin, and then tested for a lower magnetic state in r²SCAN, but not in the hybrids. \"HSE06, relaxed\" is no single point, but has each structure converged again in HSE06. At each charge DFT relaxed starting structures about the site. Where a first round of those gave a form of the wanted sort, with an even number of electrons, a learned potential proposed more. The lowest form of that sort was taken, which needn't be the lowest in the cell. Where hops were searched, it then settled, step by step, into any lower minimum that it reaches with its charge kept, either over less than 0.2 eV or, if that minimum is no hop away, by a way no higher than its lowest hop. The film wasn't annealed about it. The two added O stay bonded: as a molecule at 0, a superoxide at −1 and a peroxide at −2. Unlike other even forms, the molecule was relaxed with spin, as a triplet, and has to keep at least 1.4 of its spin of 2 on its own atoms. Two separate added O may lie lower, and so may the charge −4, as two oxide ions. The first starts lay within about 3.5 Å of the chosen O, and were followed wherever they relaxed to. No dispersion correction was added, which would lower a molecule's energy in the film. Its turning and rattling are treated as harmonic vibrations, which is crude in a wide void. A hop moves the defect by over 1.5 Å, or changes which anions are bonded to each other. It keeps its charge all the way, and in r²SCAN has a barrier back of at least 0.15 eV. Ways on which the charge leaves for a band weren't aimed at, and don't count. A hop may only cross the void that it's in, and leaving that can take several times as much, so the lowest doesn't show how mobile it is. It starts beside its cell's widest void, so the barriers to leaving that are probably higher than those between narrower places. Only the triplet's moves to other voids were aimed at, and at most sites only to those in which the molecule has at least 1.6 of its spin. That shuts out narrow voids, and any where it shares its spin with the film's O. A way counts if it keeps 1.4 at every minimum, though it may have less at a saddle. Splitting, or bonding to the film's O as a singlet, may be easier. A hop's barrier is r²SCAN's highest saddle over the start, with no zero-point energy or correction for images. Where it has several, those within 0.1 eV of that one were tested too, and some lower ones, as where its prefactor is large. Its rate adds the waiting time over any of them that lengthens the wait by a quarter or more in some method. An untested one may still be the slowest. A rate is along that one way, and counts no time in any minimum but the start. A hop's end may fall further. A single hop may be undone, so these aren't the activation energies of diffusion. Climbing-image nudged elastic bands (NEBs) ran towards the likeliest neighbouring minima. A saddle was sought at each hump, and any that converged was relaxed down both sides, until saddles, or NEBs with no hump, joined the two ends, or a few rounds had run. The lowest hops found are given, with each sort of end in turn. Rates are from harmonic transition-state theory with quantum modes and no thermal expansion, times Skodje and Truhlar's tunnelling factor for a parabolic barrier. A prefactor is one saddle's rate divided by exp(−barrier/kT), so it includes the zero-point energy, which the barrier leaves out. Every method's rate has r²SCAN's prefactor, in which any other mode within 15 cm⁻¹ of zero counts as 15. The modes are the whole cell's, at the lower cutoff. Structures and charges are r²SCAN's. A way that was still unjoined after a few rounds of NEBs was dropped, unless those put it under every joined hop, in which case more were run. In, Ga and Zn count as bonded to O, F or N within 2.65, 2.35 and 2.5 Å, and to Cl within 0.35 more. Two anions are bonded within 2.1 Å, or 2.3 with Cl. A metal's count of O leaves out an added O₂. Its bond to O is broken or made if it passes that length by 0.15 Å on both sides.", "film's_making": "The film is modelled by 8 cubic, periodic and stoichiometric cells of 180 atoms, with no surface and no hydrogen of their own. A learned potential cooled each from a melt, at 10 K/ps from 1,900 to 700 K, at no pressure. r²SCAN relaxed the cells to zero pressure, though a cube keeps a shear stress of about 1 GPa, and aged them: it put a vacancy (neutral, and +2) or a proton at each O, or a hydride beside each metal atom, relaxed, undid that and relaxed again, and kept any form that was over 0.04 eV lower with no O–O or metal–metal bond. A wider search can still find lower ones. A sputtered or ALD film isn't made so, and its structure may differ.", "known_errors": "At 14 sites of seven such defects in two compositions, r²SCAN's search was repeated with about twice the starts and paths. Two, of F and Cl in an O's place, found lower starts and hadn't ended. Of the others' 14 lowest barriers, eight stayed within 0.05 eV, and six fell, by 3 to 23%, so a lower hop is often missed. Converged again in cells four times as large, in r²SCAN at the lower cutoff, 13 barriers moved by 0.06 eV (root mean square; 4% of their mean), and one of them by about 20%. Another, which moves 26 atoms, didn't converge there. At the same structures, 94 r²SCAN barriers, none of them O₂'s, differed in VASP by 0.05 eV (root mean square; 4% of their mean), and the oxide ion's by 9%. Against the RPA at the same structures, 131 barriers of F, Cl, N₂ and the oxide ion differed by 8% in r²SCAN, 4% in HSE06, 5% in DD-PBE0 and 14% in HISS (root mean squares, over their mean of 1.3 eV). These defects' prefactors weren't tested, and nor was the harmonic approximation.", "lab_check": "We know of no measured barrier or rate that is surely this defect's, so these values are unchecked.", "cell": {"atoms": "In24 Ga48 O108", "side_Å": 13.04, "film's_density_g/cm³": 5.82}, "site": "cell 5, site 112, an O that was chosen beside its cell's widest void", "charges": [{"charge": "0", "start": {"it_is": "a triplet O₂ molecule", "bonds": ["O–O at 1.215 Å"], "its_anions": [{"atom": "O", "its_metals_(and_how_many_O_each_has)": "Ga at 2.26 Å (5 O)", "Bader_charge_e": -0.11, "spin": 0.85}, {"atom": "O", "its_metals_(and_how_many_O_each_has)": "none", "Bader_charge_e": -0.07, "spin": 0.88}]}, "other_charges'_lowest_forms,_with_electrons_at_the_conduction_edge": {"−1": {"away_Å": 0.1, "over_this_start,_with_that_move_but_no_barrier_eV": {"r²SCAN": -1.03, "HSE06": -1.27, "DD-PBE0": -1.7, "HISS": -1.69, "HSE06, relaxed": -1.3}}, "−2": {"away_Å": 0.4, "over_this_start,_with_that_move_but_no_barrier_eV": {"r²SCAN": -1.29, "HSE06": -1.7, "DD-PBE0": -2.56, "HISS": -2.51, "HSE06, relaxed": -1.77}}}, "search": "12 relaxations at neighbouring places, 8 NEBs and 9 saddles, some of which may be the same", "hops": "None with a converged saddle, and its charge and spin kept all the way, was found within about 3.5 eV, which doesn't show that there is none.", "notes": ["In r²SCAN, HSE06, DD-PBE0, HISS and relaxed HSE06, another charge's lowest form lies under this one, so it may sooner change its charge in a film that has free electrons. Doing so in place may take more."]}], "note_on_the_runs": "A run of rough relaxations has up to four, with the time of all and the steps of the longest.", "run_times": ["rough r²SCAN relaxations of a search, in our DFT code, 3 runs (182 atoms): 832 to 2,135 s each on 8 vCPUs (AMD EPYC, Intel Xeon).", "rough r²SCAN bands, with their saddles and descents, in our DFT code, 8 runs (182 atoms): 543 to 18,227 s each on 8 vCPUs (AMD EPYC, AMD EPYC 9755, Intel Xeon, Intel Xeon 6975P-C)."]}